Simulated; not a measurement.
{"material": "P6₃/mmc Zn(0001) on R-3m KNdS₂(10-14)", "family": "metals on semiconductors and insulators", "design": {"substrate": "KNdS2", "film": "Zn", "fit": 1}, "method": "One abrupt interface between two stoichiometric slabs in vacuum, at 0 K, with the film strained to the substrate. Indices are on the axes of each space group's standard setting. Each crystal was relaxed beforehand in r²SCAN+rVV10 in VASP. The learned potential PET-MAD ranked its faces and endings, and with D3 chose the arrangement, and but for magnetic metals and some other magnets set the film's thinning and inner displacements and each slab's far face, which DFT holds as they are. r²SCAN+rVV10 in our DFT code (PAW, 480 eV, dipole correction) relaxed up to 6 Å on each side of the interface, and the same atoms of each slab alone, for up to three pairs of endings. The values are those of the pair with the highest work of separation less the cost of its two cuts, which is the potential's less what the bare slabs gain in DFT. Band edges are those of the unstrained bulk crystals in HSE06, plus any spin–orbit shift from r²SCAN in VASP, lined up by the atoms' potentials in each slab's middle, and followed to the interface along any field there.", "check_against_measurements": {"summary": "The barriers were compared with published measurements on 249 pairs, whatever face was measured and with a pair's two barriers related by its measured gap, and were 0.45 eV off for electrons and 0.53 for holes (root mean square), with the largest misses on wide gaps. Their differences between two substrates under one metal beat predicting none, though for electrons only narrowly without the gaps of over 5 eV, but those between two metals on one substrate didn't: they were 0.44 eV off against 0.38, though 70% of those measured at 0.2 eV or more had the right sign. The works were compared with those of 62 pairs, mostly from liquid drops on ceramics or glass and then raised by 28% (the median by which the solid metals' calculated surface energies exceed their liquids' measured surface tensions), and were 0.76 J/m² too high on average, most of all on nitrides, SiC and diamond, and their differences were worse than predicting none (1.04 against 0.54 J/m²). The dipole is unchecked. Where two metals' barriers were calculated to differ by 0.65 eV or more, the measured difference was typically a third of that, so a ranking of metals is the calculation's, and may not hold in real contacts. The 25 electron barriers that were calculated at 0.6 eV or less, with 1.5 eV or more for holes, were 0.5 eV too low on average. About a fifth of the library was added after this comparison: most of its magnets, ordered alloys and semimetals, every crystal of over 24 atoms, and those with Pr, Nd or a noble gas. Eleven electron barriers with those metals, seven of them Cr's, were then 0.77 eV off, or 0.43 without Cr on BN, which was 2.2 eV too low. Three more were stopped unfinished.", "properties": {"electron barrier": {"bar": "missed, with an error in a change of substrate of 0.63 eV, against a bar of 0.40 and 1.31 for predicting no change", "least_change_taken_as_resolved": "0.65 eV"}, "hole barrier": {"bar": "missed, with an error in a change of substrate of 0.80 eV, against a bar of 0.40 and 1.71 for predicting no change", "least_change_taken_as_resolved": "0.8 eV"}}, "failed": {"a barrier's change between two metals on one substrate": "an error of 0.44 eV, against a bar of 0.40 and 0.38 for predicting no change", "work of separation": "an error in a change of 1.04 J/m², against a bar of 0.45 and 0.54 for predicting no change"}}, "warnings": ["The 4f electrons of Nd are held in the core, as for a trivalent atom, by pslibrary's PAW files with an added f projector that was set by agreement with VASP.", "In real KNdS₂, 4f levels can lie inside this gap, which may then be narrower, and neither code has them.", "Nothing tests how far the two crystals would react in time, or whether this interface could be grown. Other faces, endings or oxygen contents can give very different values."], "caution": "Some of these results are doubtful; see the notes after them.", "substrate": {"formula": "KNdS2", "space_group": "R-3m", "lattice_lengths_A": [4.172, 4.172, 21.868], "face": "(10-14)", "cells_in_the_ending": 1, "outer_planes_before_relaxing": "KNdS, S at 0.3 Å", "on_the_relaxed_bare_face": "each element's outermost atom lies at a depth of 0.0 Å for S, 0.0 Å for K and 0.3 Å for Nd", "hse06_gap_eV": 3.07, "r2scan_rvv10_gap_without_spin_orbit_coupling_eV": 2.53, "spin_orbit_coupling_included": true, "bare_ionisation_energy_eV": 5.39, "bare_electron_affinity_eV": 2.31}, "film": {"formula": "Zn", "space_group": "P6_3/mmc", "lattice_lengths_A": [2.628, 2.628, 4.727], "face": "(0001)", "cells_in_the_ending": 1, "outer_planes_before_relaxing": "Zn, Zn at 2.4 Å", "note": "The lattice lengths are the unstrained crystal's, and the bare levels the strained film's.", "bare_work_function_eV": 4.27}, "fit": "20 cells of Zn(0001) on 3 of KNdS₂(10-14), with [10-10] along [20-2-1], in 109.4 Å² and 172 atoms; the film is strained by −4.0% and −4.7% in the plane and +9.2% along its normal", "values": {"electron_barrier_eV": 0.8, "hole_barrier_eV": 2.27, "work_of_separation_J_per_m2": 0.72, "shortest_distance_across_A": 2.4, "interface_dipole_eV": 1.16}, "standard_errors": {}, "definitions": {"electron_barrier_eV": "The substrate's conduction edge less the Fermi level.", "hole_barrier_eV": "The Fermi level less the substrate's valence edge.", "work_of_separation_J_per_m2": "The energy to part the interface into two relaxed slabs, with the film still strained.", "shortest_distance_across_A": "The shortest distance between an atom of the substrate and one of the film.", "interface_dipole_eV": "How far joining raises the film's levels against the substrate's, from where a common vacuum level puts them."}, "search": ["the learned potential PET-MAD, with D3's dispersion, relaxed 32 placings, and has a work of separation of 0.86 J/m² for this one", "KNdS₂ ends, before relaxing and in one cell of its face, in KNdS, S at 0.3 Å", "Zn ends, before relaxing and in one cell of its face, in Zn, Zn at 2.4 Å", "the potential has no spin, and was given La in place of Nd"], "other_endings": [], "bonding": "shortest distance across 2.40 Å (Zn–S, the film's atom first); contacts within 1.17 times their covalent radii and 0.7 Å of both atoms' shortest: Zn–S 4.6 per nm² at 2.40–2.56 Å, Zn–Nd 8.2 per nm² at 3.16–3.76 Å, Zn–K 6.4 per nm² at 3.24–3.80 Å", "structure": {"cell_A": [[0.0, 8.737, 0.0], [-12.516, 0.0, 0.0], [0.0, 0.0, 43.2]], "symbols": "S K Nd S S K Nd S S K Nd S S K Nd S S K Nd S S K Nd S S K Nd S S K Nd S S K Nd S S K Nd S S K Nd S S K Nd S S K Nd S S K Nd S S K Nd S S K Nd S S K Nd S S K Nd S Zn Zn Zn Zn Zn Zn Zn Zn Zn Zn Zn Zn Zn Zn Zn Zn Zn Zn Zn Zn Zn Zn Zn Zn Zn Zn Zn Zn Zn Zn Zn Zn Zn Zn Zn Zn Zn Zn Zn Zn Zn Zn Zn Zn Zn Zn Zn Zn Zn Zn Zn Zn Zn Zn Zn Zn Zn Zn Zn Zn Zn Zn Zn Zn Zn Zn Zn Zn Zn Zn Zn Zn Zn Zn Zn Zn Zn Zn Zn Zn Zn Zn Zn Zn Zn Zn Zn Zn Zn Zn Zn Zn Zn Zn Zn Zn Zn Zn Zn Zn", "substrate_atoms": 72, "positions_from_the_learned_potential_A": [[-8.34, 1.05, 7.27], [-6.25, 7.38, 7.32], [-6.26, 2.89, 7.52], [-8.34, 4.92, 7.56], [-6.26, 3.07, 10.33], [-8.34, 0.68, 10.45], [-8.35, 5.09, 10.43], [-6.26, 7.04, 10.59], [-8.34, 5.18, 13.37], [-6.26, 2.76, 13.52], [-6.26, 7.13, 13.52], [-8.34, 0.34, 13.68], [-6.26, 7.17, 16.38], [-8.34, 4.75, 16.54], [-8.34, 0.38, 16.54], [-6.26, 2.33, 16.7], [-8.35, 0.46, 19.45], [-6.25, 6.79, 19.55], [-6.26, 2.44, 19.62], [-8.35, 4.42, 19.83], [-6.25, 2.5, 22.53], [-8.37, 0.1, 22.62], [-8.35, 4.48, 22.77], [-6.27, 6.46, 22.6], [-4.17, 1.05, 7.27], [-2.08, 7.38, 7.32], [-2.09, 2.89, 7.52], [-4.17, 4.92, 7.56], [-2.09, 3.07, 10.33], [-4.17, 0.68, 10.45], [-4.17, 5.09, 10.43], [-2.09, 7.04, 10.59], [-4.17, 5.18, 13.37], [-2.09, 2.76, 13.52], [-2.09, 7.13, 13.52], [-4.17, 0.34, 13.68], [-2.09, 7.17, 16.38], [-4.17, 4.75, 16.54], [-4.17, 0.38, 16.54], [-2.09, 2.33, 16.7], [-4.18, 0.46, 19.45], [-2.12, 6.79, 19.55], [-2.1, 2.44, 19.61], [-4.18, 4.4, 19.87], [-2.09, 2.49, 22.52], [-4.16, 0.09, 22.66], [-4.17, 4.54, 22.84], [-2.07, 6.46, 22.61], [-12.51, 1.05, 7.27], [-10.43, 7.38, 7.32], [-10.43, 2.89, 7.52], [-12.52, 4.92, 7.56], [-10.43, 3.07, 10.33], [-0.0, 0.68, 10.45], [-0.0, 5.09, 10.43], [-10.43, 7.04, 10.59], [-12.52, 5.18, 13.37], [-10.43, 2.76, 13.52], [-10.43, 7.13, 13.52], [-12.52, 0.34, 13.68], [-10.43, 7.17, 16.38], [-12.52, 4.75, 16.54], [-12.52, 0.38, 16.54], [-10.43, 2.33, 16.7], [-0.01, 0.46, 19.44], [-10.44, 6.8, 19.61], [-10.43, 2.45, 19.61], [-0.01, 4.41, 19.79], [-10.44, 2.5, 22.49], [-12.5, 0.1, 22.54], [-0.0, 4.48, 22.72], [-10.46, 6.46, 22.82], [-6.54, 6.72, 35.93], [-6.54, 8.17, 33.35], [-6.54, 6.72, 30.78], [-6.56, 8.13, 28.13], [-6.47, 6.67, 24.96], [-7.79, 0.16, 35.93], [-7.79, 1.62, 33.35], [-7.79, 0.17, 30.78], [-7.81, 1.6, 28.3], [-7.76, 0.12, 25.85], [-6.54, 2.35, 35.93], [-6.54, 3.8, 33.35], [-6.54, 2.35, 30.78], [-6.56, 3.77, 28.15], [-6.49, 2.31, 24.98], [-7.79, 4.53, 35.93], [-7.79, 5.99, 33.35], [-7.79, 4.54, 30.78], [-7.83, 5.97, 28.39], [-7.77, 4.5, 25.92], [-9.04, 6.72, 35.93], [-9.04, 8.17, 33.35], [-9.04, 6.72, 30.78], [-9.07, 8.16, 28.29], [-8.96, 6.68, 25.51], [-10.29, 0.16, 35.93], [-10.29, 1.62, 33.35], [-10.29, 0.17, 30.78], [-10.31, 1.64, 27.92], [-10.3, 0.07, 25.8], [-9.04, 2.35, 35.93], [-9.04, 3.8, 33.35], [-9.04, 2.35, 30.78], [-9.07, 3.8, 28.27], [-8.99, 2.29, 25.54], [-10.29, 4.53, 35.93], [-10.29, 5.99, 33.35], [-10.29, 4.54, 30.78], [-10.34, 6.03, 27.71], [-10.3, 4.43, 25.73], [-11.54, 6.72, 35.93], [-11.54, 8.17, 33.35], [-11.55, 6.72, 30.78], [-11.55, 8.17, 28.27], [-11.53, 6.68, 25.13], [-0.28, 0.16, 35.93], [-0.28, 1.62, 33.35], [-0.28, 0.17, 30.78], [-0.28, 1.61, 28.35], [-0.29, 0.09, 25.81], [-11.54, 2.35, 35.93], [-11.54, 3.8, 33.35], [-11.55, 2.35, 30.78], [-11.54, 3.81, 28.21], [-11.57, 2.28, 25.33], [-0.28, 4.53, 35.93], [-0.28, 5.99, 33.35], [-0.28, 4.54, 30.78], [-0.26, 5.98, 28.45], [-0.28, 4.53, 25.89], [-1.53, 6.72, 35.93], [-1.53, 8.17, 33.35], [-1.53, 6.72, 30.78], [-1.52, 8.13, 28.08], [-1.6, 6.67, 24.96], [-2.78, 0.16, 35.93], [-2.78, 1.62, 33.35], [-2.78, 0.17, 30.78], [-2.77, 1.59, 28.19], [-2.75, 0.13, 25.82], [-1.53, 2.35, 35.93], [-1.53, 3.8, 33.35], [-1.53, 2.35, 30.78], [-1.51, 3.77, 28.13], [-1.6, 2.3, 24.97], [-2.78, 4.53, 35.93], [-2.78, 5.99, 33.35], [-2.78, 4.54, 30.78], [-2.77, 5.96, 28.21], [-2.75, 4.49, 25.9], [-4.03, 6.72, 35.93], [-4.03, 8.17, 33.35], [-4.04, 6.72, 30.78], [-4.04, 8.13, 28.27], [-4.04, 6.7, 25.82], [-5.29, 0.16, 35.93], [-5.29, 1.62, 33.35], [-5.29, 0.17, 30.78], [-5.3, 1.59, 28.27], [-5.31, 0.14, 25.85], [-4.03, 2.35, 35.93], [-4.03, 3.8, 33.35], [-4.04, 2.35, 30.78], [-4.04, 3.77, 28.29], [-4.04, 2.32, 25.76], [-5.29, 4.53, 35.93], [-5.29, 5.99, 33.35], [-5.29, 4.54, 30.78], [-5.31, 5.96, 28.25], [-5.31, 4.5, 25.92]], "relaxed_positions_A": [[-8.34, 1.05, 7.27], [-6.25, 7.38, 7.32], [-6.26, 2.89, 7.52], [-8.34, 4.92, 7.56], [-6.26, 3.07, 10.33], [-8.34, 0.68, 10.45], [-8.35, 5.09, 10.43], [-6.26, 7.04, 10.59], [-8.34, 5.18, 13.37], [-6.26, 2.76, 13.52], [-6.26, 7.13, 13.52], [-8.34, 0.34, 13.68], [-6.26, 7.17, 16.38], [-8.34, 4.75, 16.54], [-8.34, 0.38, 16.54], [-6.26, 2.33, 16.7], [-8.37, 0.45, 19.39], [-6.28, 6.75, 19.51], [-6.29, 2.4, 19.56], [-8.38, 4.33, 19.79], [-6.31, 2.44, 22.42], [-8.43, 0.03, 22.56], [-8.42, 4.42, 22.66], [-6.32, 6.35, 22.53], [-4.17, 1.05, 7.27], [-2.08, 7.38, 7.32], [-2.09, 2.89, 7.52], [-4.17, 4.92, 7.56], [-2.09, 3.07, 10.33], [-4.17, 0.68, 10.45], [-4.17, 5.09, 10.43], [-2.09, 7.04, 10.59], [-4.17, 5.18, 13.37], [-2.09, 2.76, 13.52], [-2.09, 7.13, 13.52], [-4.17, 0.34, 13.68], [-2.09, 7.17, 16.38], [-4.17, 4.75, 16.54], [-4.17, 0.38, 16.54], [-2.09, 2.33, 16.7], [-4.2, 0.45, 19.39], [-2.12, 6.75, 19.5], [-2.12, 2.4, 19.55], [-4.21, 4.33, 19.79], [-2.13, 2.43, 22.4], [-4.22, 0.02, 22.58], [-4.22, 4.43, 22.67], [-2.13, 6.35, 22.53], [-12.51, 1.05, 7.27], [-10.43, 7.38, 7.32], [-10.43, 2.89, 7.52], [-12.52, 4.92, 7.56], [-10.43, 3.07, 10.33], [-0.0, 0.68, 10.45], [-0.0, 5.09, 10.43], [-10.43, 7.04, 10.59], [-12.52, 5.18, 13.37], [-10.43, 2.76, 13.52], [-10.43, 7.13, 13.52], [-12.52, 0.34, 13.68], [-10.43, 7.17, 16.38], [-12.52, 4.75, 16.54], [-12.52, 0.38, 16.54], [-10.43, 2.33, 16.7], [-0.03, 0.45, 19.37], [-10.46, 6.75, 19.52], [-10.46, 2.4, 19.56], [-0.03, 4.33, 19.71], [-10.5, 2.44, 22.41], [-12.57, 0.02, 22.44], [-0.05, 4.42, 22.57], [-10.52, 6.35, 22.6], [-6.46, 6.6, 35.93], [-6.46, 8.05, 33.35], [-6.46, 6.6, 30.77], [-6.46, 8.04, 28.1], [-6.43, 6.57, 24.91], [-7.71, 0.04, 35.93], [-7.71, 1.5, 33.35], [-7.71, 0.05, 30.77], [-7.71, 1.5, 28.27], [-7.67, 0.06, 25.78], [-6.46, 2.23, 35.93], [-6.46, 3.68, 33.35], [-6.46, 2.23, 30.77], [-6.46, 3.66, 28.09], [-6.43, 2.25, 24.89], [-7.71, 4.41, 35.93], [-7.71, 5.87, 33.35], [-7.71, 4.41, 30.77], [-7.71, 5.87, 28.29], [-7.68, 4.42, 25.8], [-8.97, 6.6, 35.93], [-8.97, 8.05, 33.35], [-8.97, 6.6, 30.77], [-8.97, 8.04, 28.1], [-8.92, 6.6, 25.68], [-10.22, 0.04, 35.93], [-10.22, 1.5, 33.35], [-10.22, 0.05, 30.77], [-10.22, 1.5, 28.26], [-10.23, 0.06, 25.74], [-8.97, 2.23, 35.93], [-8.97, 3.68, 33.35], [-8.97, 2.23, 30.77], [-8.97, 3.66, 28.08], [-8.93, 2.23, 25.59], [-10.22, 4.41, 35.93], [-10.22, 5.87, 33.35], [-10.22, 4.41, 30.77], [-10.23, 5.86, 28.19], [-10.22, 4.42, 25.78], [-11.47, 6.6, 35.93], [-11.47, 8.05, 33.35], [-11.47, 6.6, 30.77], [-11.47, 8.04, 28.03], [-11.4, 6.57, 24.94], [-0.2, 0.04, 35.93], [-0.2, 1.5, 33.35], [-0.2, 0.05, 30.77], [-0.2, 1.5, 28.25], [-0.2, 0.01, 25.68], [-11.47, 2.23, 35.93], [-11.47, 3.68, 33.35], [-11.47, 2.23, 30.77], [-11.47, 3.66, 28.02], [-11.44, 2.23, 25.02], [-0.2, 4.41, 35.93], [-0.2, 5.87, 33.35], [-0.2, 4.41, 30.77], [-0.2, 5.88, 28.31], [-0.19, 4.42, 25.72], [-1.46, 6.6, 35.93], [-1.46, 8.05, 33.35], [-1.46, 6.6, 30.77], [-1.44, 8.04, 28.04], [-1.5, 6.56, 24.88], [-2.71, 0.04, 35.93], [-2.71, 1.5, 33.35], [-2.71, 0.05, 30.77], [-2.69, 1.5, 28.26], [-2.67, 0.06, 25.74], [-1.46, 2.23, 35.93], [-1.46, 3.68, 33.35], [-1.46, 2.23, 30.77], [-1.44, 3.67, 28.0], [-1.49, 2.23, 24.88], [-2.71, 4.41, 35.93], [-2.71, 5.87, 33.35], [-2.71, 4.41, 30.77], [-2.69, 5.86, 28.22], [-2.67, 4.42, 25.78], [-3.96, 6.6, 35.93], [-3.96, 8.05, 33.35], [-3.96, 6.6, 30.77], [-3.94, 8.04, 28.1], [-3.96, 6.6, 25.72], [-5.21, 0.04, 35.93], [-5.21, 1.5, 33.35], [-5.21, 0.05, 30.77], [-5.21, 1.5, 28.27], [-5.22, 0.06, 25.78], [-3.96, 2.23, 35.93], [-3.96, 3.68, 33.35], [-3.96, 2.23, 30.77], [-3.94, 3.67, 28.09], [-3.96, 2.24, 25.66], [-5.21, 4.41, 35.93], [-5.21, 5.87, 33.35], [-5.21, 4.41, 30.77], [-5.21, 5.87, 28.27], [-5.22, 4.42, 25.82]], "largest_force_eV_per_A": 0.029}, "notes_on_the_results": {"known_limit": "Against measurements of liquid metals on crystals with a gap, this method's works of separation did worse than predicting no change. They are those of ideal, clean faces, and can be many times the measured ones, above all on diamond, SiC and nitrides. "}, "run_times": ["structure search with the learned potential PET-MAD and D3 (172 atoms): 155 s on 16 vCPUs (AMD EPYC).", "r²SCAN+rVV10 potentials and edges of a bulk crystal in our DFT code (4 atoms): 8 s on 16 vCPUs (Intel Xeon).", "HSE06 band edges of a bulk crystal in our DFT code (4 atoms): 13 s on 16 vCPUs (AMD EPYC).", "r²SCAN+rVV10 relaxation of a slab in our DFT code, 3 runs (72 to 172 atoms): 113 to 1,276 s each on 16 vCPUs (Intel Xeon).", "r²SCAN+rVV10 single point of a slab in our DFT code (172 atoms): 280 s on 60 vCPUs (AMD EPYC).", "r²SCAN+rVV10 single point of a slab in our DFT code, 2 runs (72 to 100 atoms): 131 to 181 s each on 16 vCPUs (Intel Xeon)."]}